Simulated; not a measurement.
{"series": "Adsorption of Si(OEt)4 on layered materials", "what_changes": "the material", "about": "These values are gathered from the members' own records, and the series may have further members that aren't given here. A pair of members is compared in the methods that have both. The methods disagree on it if two put it in opposite orders, each by more than any stated margin, and it's otherwise too close to tell if one is within that margin. Signs are counted likewise. A percentage is null where the mean size is within the margin. Agreement between methods doesn't show that they're right.", "quantities": [{"quantity": "adsorption energy, in eV", "methods_and_checks": ["Plane-wave PAW DFT, with one adsorbate in a periodic slab's cell. A learned potential proposed the poses, r²SCAN+rVV10 relaxed the best, and the other functionals took its lowest structure, which they relaxed again on metals and left as it was elsewhere, so another form may be lower in them. Each value is for the lowest structure found in which the adsorbate stays whole, counted from the clean slab and the free adsorbate, and is negative for binding. A member that reacted in every start, or in effect in its lowest structure, is missing. Reactions weren't searched for and no barrier was calculated, so a member with no remark on a lower product may be only metastable too. Members can also differ in their cell, as each one's coverage shows, and unlike surfaces in their slab's thickness and in how fully they're ended."], "members": [{"member": "a free sheet of graphene", "note": "0.8 per nm²; no bond to the surface; its class is unchecked against measurements", "r²SCAN+rVV10": -0.75, "rev-vdW-DF2": -0.71, "RPBE-D3": -0.72}, {"member": "a free monolayer of h-BN", "note": "0.7 per nm²; no bond to the surface; its class is unchecked against measurements", "r²SCAN+rVV10": -0.71, "rev-vdW-DF2": -0.66, "RPBE-D3": -0.68, "HSE06-D3": -0.74, "ωB97M-V": -0.85}, {"member": "a free monolayer of MoS₂", "note": "0.7 per nm²; no bond to the surface; its class is unchecked against measurements", "r²SCAN+rVV10": -0.72, "rev-vdW-DF2": -0.69, "RPBE-D3": -0.79, "HSE06-D3": -1.01, "ωB97M-V": -0.89}, {"member": "a free monolayer of WS₂", "note": "0.7 per nm²; no bond to the surface; its class is unchecked against measurements", "r²SCAN+rVV10": -0.72, "rev-vdW-DF2": -0.7, "RPBE-D3": -0.83, "HSE06-D3": -1.06, "ωB97M-V": -0.89}, {"member": "a free monolayer of WSe₂", "note": "0.7 per nm²; no bond to the surface; its class is unchecked against measurements", "r²SCAN+rVV10": -0.71, "rev-vdW-DF2": -0.65, "RPBE-D3": -0.83, "HSE06-D3": -1.08, "ωB97M-V": -0.87}], "agreement": {"margin": 0.05, "all methods": {"on_each_member's_sign": {"agree": 5, "disagree": 0}, "on_each_pair's_order": {"agree": 0, "disagree": 1, "too_close_to_tell": 9}}, "rev-vdW-DF2 against r²SCAN+rVV10": {"on_each_member's_sign": {"agree": 5, "disagree": 0}, "on_each_pair's_order": {"agree": 0, "disagree": 0, "too_close_to_tell": 10}, "mean_difference": 0.04, "mean_absolute_difference_as_percent_of_the_mean_size": 5.5, "mean_absolute_difference_in_changes_between_members_as_percent_of_their_mean_size": null}, "RPBE-D3 against r²SCAN+rVV10": {"on_each_member's_sign": {"agree": 5, "disagree": 0}, "on_each_pair's_order": {"agree": 0, "disagree": 0, "too_close_to_tell": 10}, "mean_difference": -0.048, "mean_absolute_difference_as_percent_of_the_mean_size": 10.0, "mean_absolute_difference_in_changes_between_members_as_percent_of_their_mean_size": null}, "HSE06-D3 against r²SCAN+rVV10": {"on_each_member's_sign": {"agree": 4, "disagree": 0}, "on_each_pair's_order": {"agree": 0, "disagree": 0, "too_close_to_tell": 6}, "mean_difference": -0.258, "mean_absolute_difference_as_percent_of_the_mean_size": 36.0, "mean_absolute_difference_in_changes_between_members_as_percent_of_their_mean_size": null}, "ωB97M-V against r²SCAN+rVV10": {"on_each_member's_sign": {"agree": 4, "disagree": 0}, "on_each_pair's_order": {"agree": 0, "disagree": 0, "too_close_to_tell": 6}, "mean_difference": -0.16, "mean_absolute_difference_as_percent_of_the_mean_size": 22.4, "mean_absolute_difference_in_changes_between_members_as_percent_of_their_mean_size": null}}}]}